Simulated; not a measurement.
{"formula": "Sr2ZrTe4", "space_group": "Pbam", "property": "infrared spectrum", "method": {"name": "r²SCAN+rVV10, from the harmonic vibrations at Γ and the Born charges, with the response to a field in r²SCAN", "program": "dft", "known_error": "In our tests of r²SCAN on 200 measured infrared and Raman lines of 41 crystals, half of the frequencies were within 1.6% and nine in ten within 7%, soft ones worst, but no intensity was compared with a measurement."}, "notes": ["By symmetry, the optical modes are 6Ag + 6B1g + 3B2g + 3B3g, seen in Raman spectra alone; 3B1u + 7B2u + 7B3u, seen in infrared spectra alone; and 4Au, seen in neither.", "Only a few kinds of bond are examined in naming a mode's motion, so it may also stretch others.", "The lines are at their harmonic, transverse frequencies, and a negative one is imaginary. Stability away from Γ wasn't calculated. Intensities are areas, averaged over directions and for a mole of the formula as it's written. A relative one has the largest as 100, and is null where symmetry forbids the line. Brackets give the direction of the field that is absorbed. Only the main shares of the kinetic energy are given.", "The values leave out spin–orbit coupling.", "The remaining notes are on the crystal's structure and ground state.", "Without spin–orbit coupling, a narrow gap in r²SCAN+rVV10 of a compound of Sb, Te, Hg or Tl can be too wide as well as too narrow.", "With spin–orbit coupling a gap in r²SCAN+rVV10 is usually too narrow, so it needn't be nearer the real one than the gap without."], "caution": "Some of these results are doubtful; see the notes after them.", "values": {"infrared_active_lines": 17, "strongest_line_cm-1": null, "as_calculated_for_the_unstable_structure": {"strongest_line_cm-1": null, "its_intensity_km_per_mol": null, "total_intensity_km_per_mol": 2463, "highest_polar_longitudinal_frequency_cm-1": 211, "lines": [{"frequency_cm-1": -24, "symmetry": "B1u (∥ c)", "relative_intensity": 100, "raman_active": false, "kinetic_energy": "Zr 76%", "motion": "stretches Zr–Te"}, {"frequency_cm-1": -20, "symmetry": "Au", "relative_intensity": null, "raman_active": false, "kinetic_energy": "Zr 86%", "motion": "stretches Zr–Te"}, {"frequency_cm-1": 41, "symmetry": "B2u (∥ b)", "relative_intensity": 0, "raman_active": false, "kinetic_energy": "Te 62%, Zr 21%, Sr 17%"}, {"frequency_cm-1": 41, "symmetry": "B2g", "relative_intensity": null, "raman_active": true, "kinetic_energy": "Te 55%, Sr 45%"}, {"frequency_cm-1": 42, "symmetry": "Ag", "relative_intensity": null, "raman_active": true, "kinetic_energy": "Te 61%, Sr 39%"}, {"frequency_cm-1": 54, "symmetry": "B3u (∥ a)", "relative_intensity": 3, "raman_active": false, "kinetic_energy": "Te 73%, Zr 15%"}, {"frequency_cm-1": 55, "symmetry": "B1g", "relative_intensity": null, "raman_active": true, "kinetic_energy": "Te 60%, Sr 40%"}, {"frequency_cm-1": 62, "symmetry": "Au", "relative_intensity": null, "raman_active": false, "kinetic_energy": "Te 87%", "motion": "stretches Zr–Te"}, {"frequency_cm-1": 63, "symmetry": "B2u (∥ b)", "relative_intensity": 5, "raman_active": false, "kinetic_energy": "Te 54%, Sr 35%"}, {"frequency_cm-1": 65, "symmetry": "B3u (∥ a)", "relative_intensity": 0, "raman_active": false, "kinetic_energy": "Sr 57%, Te 33%"}, {"frequency_cm-1": 69, "symmetry": "B3u (∥ a)", "relative_intensity": 5, "raman_active": false, "kinetic_energy": "Te 78%"}, {"frequency_cm-1": 71, "symmetry": "B1u (∥ c)", "relative_intensity": 100, "raman_active": false, "kinetic_energy": "Te 76%", "motion": "stretches Zr–Te"}, {"frequency_cm-1": 72, "symmetry": "Ag", "relative_intensity": null, "raman_active": true, "kinetic_energy": "Te 58%, Sr 42%"}, {"frequency_cm-1": 90, "symmetry": "B3g", "relative_intensity": null, "raman_active": true, "kinetic_energy": "Te 100%"}, {"frequency_cm-1": 90, "symmetry": "B2g", "relative_intensity": null, "raman_active": true, "kinetic_energy": "Te 100%"}, {"frequency_cm-1": 92, "symmetry": "Ag", "relative_intensity": null, "raman_active": true, "kinetic_energy": "Sr 57%, Te 43%"}, {"frequency_cm-1": 92, "symmetry": "B1g", "relative_intensity": null, "raman_active": true, "kinetic_energy": "Te 68%, Sr 32%"}, {"frequency_cm-1": 97, "symmetry": "B2u (∥ b)", "relative_intensity": 16, "raman_active": false, "kinetic_energy": "Te 78%"}, {"frequency_cm-1": 103, "symmetry": "B3u (∥ a)", "relative_intensity": 0, "raman_active": false, "kinetic_energy": "Te 65%, Sr 31%"}, {"frequency_cm-1": 103, "symmetry": "Au", "relative_intensity": null, "raman_active": false, "kinetic_energy": "Te 98%"}, {"frequency_cm-1": 105, "symmetry": "B3g", "relative_intensity": null, "raman_active": true, "kinetic_energy": "Te 98%"}, {"frequency_cm-1": 111, "symmetry": "B3g", "relative_intensity": null, "raman_active": true, "kinetic_energy": "Sr 98%"}, {"frequency_cm-1": 111, "symmetry": "Au", "relative_intensity": null, "raman_active": false, "kinetic_energy": "Sr 99%"}, {"frequency_cm-1": 112, "symmetry": "Ag", "relative_intensity": null, "raman_active": true, "kinetic_energy": "Te 94%"}, {"frequency_cm-1": 117, "symmetry": "B1g", "relative_intensity": null, "raman_active": true, "kinetic_energy": "Te 85%, Sr 15%"}, {"frequency_cm-1": 126, "symmetry": "B2u (∥ b)", "relative_intensity": 6, "raman_active": false, "kinetic_energy": "Te 78%, Sr 22%"}, {"frequency_cm-1": 127, "symmetry": "B1g", "relative_intensity": null, "raman_active": true, "kinetic_energy": "Te 91%"}, {"frequency_cm-1": 130, "symmetry": "B2u (∥ b)", "relative_intensity": 14, "raman_active": false, "kinetic_energy": "Sr 67%, Te 24%"}, {"frequency_cm-1": 133, "symmetry": "B1g", "relative_intensity": null, "raman_active": true, "kinetic_energy": "Te 50%, Sr 50%"}, {"frequency_cm-1": 134, "symmetry": "Ag", "relative_intensity": null, "raman_active": true, "kinetic_energy": "Te 90%"}, {"frequency_cm-1": 140, "symmetry": "B3u (∥ a)", "relative_intensity": 73, "raman_active": false, "kinetic_energy": "Sr 51%, Te 40%"}, {"frequency_cm-1": 147, "symmetry": "B1u (∥ c)", "relative_intensity": 24, "raman_active": false, "kinetic_energy": "Sr 56%, Te 43%"}, {"frequency_cm-1": 147, "symmetry": "Ag", "relative_intensity": null, "raman_active": true, "kinetic_energy": "Te 53%, Sr 47%"}, {"frequency_cm-1": 148, "symmetry": "B2g", "relative_intensity": null, "raman_active": true, "kinetic_energy": "Sr 55%, Te 45%"}, {"frequency_cm-1": 148, "symmetry": "B1g", "relative_intensity": null, "raman_active": true, "kinetic_energy": "Sr 54%, Te 46%"}, {"frequency_cm-1": 155, "symmetry": "B3u (∥ a)", "relative_intensity": 11, "raman_active": false, "kinetic_energy": "Zr 68%, Te 19%", "motion": "stretches Zr–Te"}, {"frequency_cm-1": 156, "symmetry": "B2u (∥ b)", "relative_intensity": 40, "raman_active": false, "kinetic_energy": "Zr 73%, Te 20%", "motion": "stretches Zr–Te"}, {"frequency_cm-1": 187, "symmetry": "B2u (∥ b)", "relative_intensity": 38, "raman_active": false, "kinetic_energy": "Zr 66%, Te 19%", "motion": "stretches Zr–Te"}, {"frequency_cm-1": 202, "symmetry": "B3u (∥ a)", "relative_intensity": 2, "raman_active": false, "kinetic_energy": "Zr 72%, Te 27%", "motion": "stretches Zr–Te"}]}}, "structure": {"cell": {"a": 8.218, "b": 13.367, "c": 4.445}, "sites": [["Sr", "4g", 0.0968, 0.3206, 0], ["Zr", "2b", 0, 0, 0.5], ["Te", "4g", 0.2282, 0.0511, 0], ["Te", "4h", 0.1186, 0.7975, 0.5]], "relaxed_in": "r²SCAN+rVV10", "starting_structure": "a guess, made by putting other elements into a known structure and scaling its cell"}, "ground_state": {"method": "r²SCAN+rVV10", "program": "dft", "energy_above_hull_meV_per_atom": 88, "magnetic_order": "none"}, "notes_on_the_results": {"notes": ["The mode at 24i cm⁻¹ would give the strongest line if its frequency were real. The second strongest line, at 71 cm⁻¹, is 100% as strong as the strongest, so a small error could make them change places. No line or strength counts as a value, since the structure is unstable.", "The Born charges, as means over directions and each element's atoms, are 2.50 for Sr, 5.88 for Zr and −2.72 for Te. A line's dipole needn't follow from the mean Born charges, since their principal values run from 2.04 to 3.41 for Sr, from 3.35 to 8.75 for Zr and from −4.21 to −1.72 for Te.", "An imaginary frequency means that in r²SCAN+rVV10 the crystal would distort along that vibration. Moving the atoms along the vibration at 24i cm⁻¹ would lower the space group to Pba2."]}, "run_times": {"this_property": ["r²SCAN+rVV10 finite-difference Γ-point phonons with their ground state, 2 runs (14 atoms): 3.1 min (72 k-points) and 21 min (336 k-points) on 16 vCPUs (Intel Xeon).", "r²SCAN DFPT permittivity and Born charges with their ground state (14 atoms, 72 k-points, further k-points of its own for the field's response): 3.9 min on 16 vCPUs (Intel Xeon).", "Together these used 7.6 vCPU-hours."]}}